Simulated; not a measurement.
{"formula": "TiNbSb", "space_group": "Pnma", "property": "plasma frequency and Fermi velocity", "method": {"name": "r²SCAN", "program": "The DFT code and BoltzTraP2 26.3.1", "known_error": "In our tests on 28 metals, its plasma frequencies missed the measured ones by 13% in the median and were mostly too high, most of all in the magnets Fe and FeSn, at 1.7 and 2.6 times the measured."}, "notes": ["BoltzTraP2 interpolated the bands from 1043 irreducible k-points. The sums over the Fermi surface are at 300 K, without spin–orbit coupling. The plasma frequency is Drude's, unscreened. All electrons are taken to have one mean free path λ, which isn't calculated. Correlations that make electrons heavier are left out."], "values": {"plasma_frequency_eV": 2.72, "rms_fermi_velocity_1e5_m_per_s": 3.18, "resistivity_times_mean_free_path_1e-16_ohm_m2": 22.4, "lowest_plasma_frequency_eV": 2.37, "highest_plasma_frequency_eV": 2.96, "resistivity_times_mean_free_path_along_best_axis_1e-16_ohm_m2": 19.4, "resistivity_times_mean_free_path_along_worst_axis_1e-16_ohm_m2": 28.1}, "structure": {"cell": {"a": 7.08, "b": 3.647, "c": 8.947}, "sites": [["Ti", "4c", 0.078, 0.25, 0.1946], ["Nb", "4c", 0.1222, 0.25, 0.5743], ["Sb", "4c", 0.2147, 0.25, 0.8791]], "relaxed_in": "r²SCAN", "starting_structure": "a guess, made by putting other elements into a known structure and scaling its cell"}, "ground_state": {"method": "r²SCAN", "program": "dft", "energy_above_hull_meV_per_atom": 69, "magnetic_order": "none"}, "notes_on_the_results": {"notes": ["The plasma frequency is 2.96 eV along a, 2.81 along c and 2.37 along b, with a root mean square of 2.72. On their own k-mesh, these sums have 0.54 states per eV and atom at the Fermi level.", "The resistivity times λ is 19.4 × 10⁻¹⁶ Ω m² along a, 21.4 along c and 28.1 along b, with a harmonic mean of 22.4."]}, "run_times": {"this_property": ["r²SCAN single point with band energies, 7 runs (12 atoms, 192 k-points): from 10 s (bands at 69 k-points) to 34 s (bands at 320 k-points) on 16 vCPUs, summing to 2.4 min.", "BoltzTraP2, band interpolation and Boltzmann transport, 4 runs (12 atoms, 8 bands): from 3 s (420 irreducible k-points) to 8 s (1,043 irreducible k-points) on 4 vCPUs (AMD EPYC), summing to 19 s.", "Together these used 39 vCPU-minutes."]}}